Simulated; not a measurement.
{"material": "Pm-3m ThTe(111) on P6₃/mmc CaIn₂P₂(0001)", "family": "metals on semiconductors and insulators", "design": {"substrate": "CaIn2P2", "film": "ThTe", "fit": 1}, "method": "One abrupt interface between two stoichiometric slabs in vacuum, at 0 K, with the film strained to the substrate. Indices are on the axes of each space group's standard setting. Each crystal was relaxed beforehand in r²SCAN+rVV10 in VASP. The learned potential PET-MAD ranked its faces and endings, and with D3 chose the arrangement, and but for magnetic metals and some other magnets set the film's thinning and inner displacements and each slab's far face, which DFT holds as they are. r²SCAN+rVV10 in our DFT code (PAW, 480 eV, dipole correction) relaxed up to 6 Å on each side of the interface, and the same atoms of each slab alone, for up to three pairs of endings. The values are those of the pair with the highest work of separation less the cost of its two cuts, which is the potential's less what the bare slabs gain in DFT. Band edges are those of the unstrained bulk crystals in HSE06, plus any spin–orbit shift from r²SCAN in VASP, lined up by the atoms' potentials in each slab's middle, and followed to the interface along any field there.", "check_against_measurements": {"summary": "The barriers were compared with published measurements on 249 pairs, whatever face was measured and with a pair's two barriers related by its measured gap, and were 0.45 eV off for electrons and 0.53 for holes (root mean square), with the largest misses on wide gaps. Their differences between two substrates under one metal beat predicting none, though for electrons only narrowly without the gaps of over 5 eV, but those between two metals on one substrate didn't: they were 0.44 eV off against 0.38, though 70% of those measured at 0.2 eV or more had the right sign. The works were compared with those of 62 pairs, mostly from liquid drops on ceramics or glass and then raised by 28% (the median by which the solid metals' calculated surface energies exceed their liquids' measured surface tensions), and were 0.76 J/m² too high on average, most of all on nitrides, SiC and diamond, and their differences were worse than predicting none (1.04 against 0.54 J/m²). The dipole is unchecked. Where two metals' barriers were calculated to differ by 0.65 eV or more, the measured difference was typically a third of that, so a ranking of metals is the calculation's, and may not hold in real contacts. The 25 electron barriers that were calculated at 0.6 eV or less, with 1.5 eV or more for holes, were 0.5 eV too low on average. About a fifth of the library was added after this comparison: most of its magnets, ordered alloys and semimetals, every crystal of over 24 atoms, and those with Pr, Nd or a noble gas. Eleven electron barriers with those metals, seven of them Cr's, were then 0.77 eV off, or 0.43 without Cr on BN, which was 2.2 eV too low. Three more were stopped unfinished.", "properties": {"electron barrier": {"bar": "missed, with an error in a change of substrate of 0.63 eV, against a bar of 0.40 and 1.31 for predicting no change", "least_change_taken_as_resolved": "0.65 eV"}, "hole barrier": {"bar": "missed, with an error in a change of substrate of 0.80 eV, against a bar of 0.40 and 1.71 for predicting no change", "least_change_taken_as_resolved": "0.8 eV"}}, "failed": {"a barrier's change between two metals on one substrate": "an error of 0.44 eV, against a bar of 0.40 and 0.38 for predicting no change", "work of separation": "an error in a change of 1.04 J/m², against a bar of 0.45 and 0.54 for predicting no change"}}, "known_limit": "Against measurements of liquid metals on crystals with a gap, this method's works of separation did worse than predicting no change. They are those of ideal, clean faces, and can be many times the measured ones, above all on diamond, SiC and nitrides.", "warnings": ["Nothing tests how far the two crystals would react in time, or whether this interface could be grown. Other faces, endings or oxygen contents can give very different values."], "caution": "Some of these results are doubtful; see the notes after them.", "substrate": {"formula": "CaIn2P2", "space_group": "P6_3/mmc", "lattice_lengths_A": [4.036, 4.036, 17.422], "face": "(0001)", "cells_in_the_ending": 1, "outer_planes_before_relaxing": "In, P at 1.2 Å, Ca at 3.0 Å", "on_the_relaxed_bare_face": "each element's outermost atom lies at a depth of 0.0 Å for In, 1.6 Å for P and 3.5 Å for Ca", "hse06_gap_eV": 1.14, "r2scan_rvv10_gap_without_spin_orbit_coupling_eV": 0.86, "spin_orbit_coupling_included": true, "bare_ionisation_energy_eV": 4.46, "bare_electron_affinity_eV": 3.32}, "film": {"formula": "ThTe", "space_group": "Pm-3m", "lattice_lengths_A": [3.852, 3.852, 3.852], "face": "(111)", "cells_in_the_ending": 1, "outer_planes_before_relaxing": "Th, Te at 1.1 Å, Th at 2.2 Å", "on_the_relaxed_bare_face": "each element's outermost atom lies at a depth of 0.0 Å for Th and 0.8 Å for Te", "note": "The lattice lengths are the unstrained crystal's, and the bare levels the strained film's.", "bare_work_function_eV": 2.86}, "fit": "4 cells of ThTe(111) on 7 of CaIn₂P₂(0001), with [1-10] along [5-4-10], in 98.7 Å² and 153 atoms; the film is strained by −2.0% and −2.0% in the plane and +2.2% along its normal", "values": {"electron_barrier_eV": 1.04, "hole_barrier_eV": 0.1, "work_of_separation_J_per_m2": 2.22, "shortest_distance_across_A": 3.02, "interface_dipole_eV": -1.51}, "standard_errors": {}, "definitions": {"electron_barrier_eV": "The substrate's conduction edge less the Fermi level.", "hole_barrier_eV": "The Fermi level less the substrate's valence edge.", "work_of_separation_J_per_m2": "The energy to part the interface into two relaxed slabs, with the film still strained.", "shortest_distance_across_A": "The shortest distance between an atom of the substrate and one of the film.", "interface_dipole_eV": "How far joining raises the film's levels against the substrate's, from where a common vacuum level puts them."}, "search": ["the learned potential PET-MAD, with D3's dispersion, relaxed 32 placings of 2 pairs of endings, and has a work of separation of 2.05 J/m² for this one", "CaIn₂P₂ ends, before relaxing and in one cell of its face, in In, P at 1.2 Å, Ca at 3.0 Å", "ThTe ends, before relaxing and in one cell of its face, in Th, Te at 1.1 Å, Th at 2.2 Å"], "other_endings": ["in the same DFT with ThTe ending in Te, Th at 1.1 Å, Te at 2.2 Å, which ranks 1.15 J/m² behind: electron barrier 1.13 eV, hole barrier 0.01 eV, dipole −0.42 eV and work of separation 1.08 J/m², with a bare work function of 4.03 eV for ThTe and Te–In nearest across (its joined cell's furthest atom, of In, moved 0.29 Å; less sure, for charge in r²SCAN's own bands and states deep in a bare slab's gap)"], "bonding": "shortest distance across 3.02 Å (Th–P, the film's atom first); contacts within 1.17 times their covalent radii and 0.7 Å of both atoms' shortest: Th–P 3.0 per nm² at 3.02–3.04 Å, Th–In 12.2 per nm² at 3.13–3.32 Å", "structure": {"cell_A": [[-2.018, 10.485, 0.0], [-8.071, -6.99, 0.0], [0.0, 0.0, 51.2]], "symbols": "In P Ca P In In P Ca P In In P Ca P In In P Ca P In In P Ca P In In P Ca P In In P Ca P In In P Ca P In In P Ca P In In P Ca P In In P Ca P In In P Ca P In In P Ca P In In P Ca P In In P Ca P In In P Ca P In In P Ca P In In P Ca P In In P Ca P In In P Ca P In In P Ca P In Te Th Te Th Te Th Te Th Te Th Te Th Te Th Te Th Te Th Te Th Te Th Te Th Te Th Te Th Te Th Te Th Te Th Te Th Te Th Te Th Te Th Te Th Te Th Te Th", "substrate_atoms": 105, "positions_from_the_learned_potential_A": [[-4.04, -2.33, 6.55], [-6.05, -1.16, 7.81], [-6.05, -3.49, 9.54], [-4.04, -2.33, 11.36], [-6.05, -1.16, 12.53], [-6.05, -1.16, 15.31], [-4.04, -2.33, 16.49], [-6.05, -3.49, 18.28], [-6.05, -1.16, 20.07], [-4.04, -2.33, 21.24], [-4.04, -2.33, 24.02], [-6.05, -1.16, 25.2], [-6.08, -3.46, 26.95], [-4.11, -2.29, 28.68], [-6.05, -1.03, 30.01], [-6.05, 1.16, 6.55], [-8.07, 2.33, 7.81], [-8.07, 0.0, 9.54], [-6.05, 1.16, 11.36], [-8.07, 2.33, 12.53], [-8.07, 2.33, 15.31], [-6.05, 1.16, 16.49], [-8.07, 0.0, 18.28], [-8.07, 2.33, 20.07], [-6.05, 1.16, 21.24], [-6.05, 1.16, 24.02], [-8.07, 2.33, 25.2], [-8.07, -0.01, 27.07], [-5.99, 1.21, 28.68], [-7.79, 2.56, 29.98], [-2.02, 1.16, 6.55], [-4.03, 2.33, 7.81], [-4.03, 0.0, 9.54], [-2.02, 1.16, 11.36], [-4.04, 2.33, 12.53], [-4.04, 2.33, 15.31], [-2.02, 1.16, 16.49], [-4.04, 0.0, 18.28], [-4.04, 2.33, 20.07], [-2.02, 1.16, 21.24], [-2.02, 1.16, 24.02], [-4.04, 2.33, 25.2], [-4.04, 0.0, 26.95], [-2.02, 1.09, 28.68], [-3.93, 2.26, 30.02], [-4.04, 4.66, 6.55], [-6.05, 5.83, 7.81], [-6.05, 3.5, 9.54], [-4.04, 4.66, 11.36], [-6.05, 5.82, 12.53], [-6.05, 5.82, 15.31], [-4.04, 4.66, 16.49], [-6.05, 3.49, 18.28], [-6.05, 5.82, 20.07], [-4.04, 4.66, 21.24], [-4.04, 4.66, 24.02], [-6.05, 5.82, 25.2], [-6.02, 3.5, 26.95], [-4.11, 4.67, 28.94], [-6.38, 5.95, 29.95], [-8.07, 4.66, 6.55], [-8.07, -4.66, 7.81], [-8.07, -6.99, 9.54], [-8.07, 4.66, 11.36], [-8.07, -4.66, 12.53], [-8.07, -4.66, 15.31], [-8.07, 4.66, 16.49], [0.0, 0.0, 18.28], [-8.07, -4.66, 20.07], [-8.07, 4.66, 21.24], [-8.07, 4.66, 24.02], [-8.07, -4.66, 25.2], [-2.04, 10.44, 26.95], [-8.08, 4.66, 28.47], [-8.02, -5.02, 29.98], [-8.07, -2.33, 6.55], [-2.02, 5.83, 7.81], [-2.02, 3.5, 9.54], [-8.07, -2.33, 11.36], [-2.02, 5.82, 12.53], [-2.02, 5.82, 15.31], [-8.07, -2.33, 16.49], [-2.02, 3.49, 18.28], [-2.02, 5.82, 20.07], [-8.07, -2.33, 21.24], [-8.07, -2.33, 24.02], [-2.02, 5.82, 25.2], [-2.02, 3.5, 27.08], [-8.05, -2.41, 28.95], [-2.02, 5.81, 30.02], [-2.02, 8.15, 6.55], [-2.02, -1.16, 7.81], [-4.03, 6.99, 9.54], [-2.02, 8.15, 11.36], [-2.02, -1.16, 12.53], [-2.02, -1.16, 15.31], [-2.02, 8.15, 16.49], [-4.04, 6.99, 18.28], [-2.02, -1.16, 20.07], [-2.02, 8.15, 21.24], [-2.02, 8.15, 24.02], [-2.02, -1.16, 25.2], [-4.03, 6.99, 27.07], [-1.96, 8.2, 28.95], [-2.13, -1.23, 30.01], [-7.06, -0.6, 44.65], [-5.04, -2.93, 43.5], [-8.07, -3.51, 42.31], [-7.06, -0.6, 41.31], [-5.04, -2.93, 40.17], [-8.06, -3.52, 39.05], [-7.05, -0.6, 37.92], [-5.03, -2.98, 36.73], [-8.0, -3.5, 35.58], [-7.03, -0.51, 34.66], [-4.95, -3.01, 33.29], [-7.94, -2.76, 32.17], [-8.07, 4.64, 44.65], [-6.05, 2.31, 43.5], [-9.07, 1.73, 42.31], [-8.07, 4.64, 41.31], [-6.04, 2.31, 40.17], [-9.07, 1.73, 39.05], [-8.06, 4.64, 37.92], [-6.08, 2.32, 36.74], [-9.11, 1.77, 35.58], [-8.07, 4.64, 34.45], [-6.11, 2.28, 33.32], [-1.7, 8.45, 32.17], [-3.02, 2.89, 44.65], [-1.01, 0.56, 43.5], [-4.03, -0.02, 42.31], [-3.02, 2.89, 41.31], [-1.0, 0.56, 40.17], [-4.03, -0.02, 39.05], [-3.02, 2.89, 37.92], [-0.97, 0.58, 36.73], [-4.03, -0.02, 35.72], [-2.95, 2.83, 34.66], [-1.0, 0.63, 33.32], [-4.04, -0.04, 32.47], [-4.03, 8.14, 44.65], [-2.01, 5.8, 43.5], [-5.04, 5.22, 42.31], [-4.03, 8.13, 41.31], [-2.01, 5.8, 40.17], [-5.03, 5.22, 39.05], [-4.03, 8.13, 37.92], [-2.01, 5.8, 36.88], [-5.05, 5.16, 35.59], [-4.11, 8.1, 34.67], [-2.01, 5.8, 33.75], [-4.48, 4.79, 32.19]], "relaxed_positions_A": [[-4.04, -2.33, 6.55], [-6.05, -1.16, 7.81], [-6.05, -3.49, 9.54], [-4.04, -2.33, 11.36], [-6.05, -1.16, 12.53], [-6.05, -1.16, 15.31], [-4.04, -2.33, 16.49], [-6.05, -3.49, 18.28], [-6.05, -1.16, 20.07], [-4.04, -2.33, 21.24], [-4.04, -2.33, 24.02], [-6.05, -1.16, 25.2], [-6.08, -3.47, 26.93], [-4.14, -2.29, 28.66], [-6.06, -0.95, 30.03], [-6.05, 1.16, 6.55], [-8.07, 2.33, 7.81], [-8.07, 0.0, 9.54], [-6.05, 1.16, 11.36], [-8.07, 2.33, 12.53], [-8.07, 2.33, 15.31], [-6.05, 1.16, 16.49], [-8.07, 0.0, 18.28], [-8.07, 2.33, 20.07], [-6.05, 1.16, 21.24], [-6.05, 1.16, 24.02], [-8.07, 2.33, 25.2], [-8.06, 0.01, 27.06], [-5.97, 1.24, 28.68], [-7.71, 2.62, 30.02], [-2.02, 1.16, 6.55], [-4.03, 2.33, 7.81], [-4.03, 0.0, 9.54], [-2.02, 1.16, 11.36], [-4.04, 2.33, 12.53], [-4.04, 2.33, 15.31], [-2.02, 1.16, 16.49], [-4.04, 0.0, 18.28], [-4.04, 2.33, 20.07], [-2.02, 1.16, 21.24], [-2.02, 1.16, 24.02], [-4.04, 2.33, 25.2], [-4.04, 0.0, 26.93], [-2.01, 1.07, 28.66], [-3.85, 2.24, 30.05], [-4.04, 4.66, 6.55], [-6.05, 5.83, 7.81], [-6.05, 3.5, 9.54], [-4.04, 4.66, 11.36], [-6.05, 5.82, 12.53], [-6.05, 5.82, 15.31], [-4.04, 4.66, 16.49], [-6.05, 3.49, 18.28], [-6.05, 5.82, 20.07], [-4.04, 4.66, 21.24], [-4.04, 4.66, 24.02], [-6.05, 5.82, 25.2], [-6.02, 3.5, 26.93], [-4.13, 4.66, 29.0], [-6.5, 6.0, 29.99], [-8.07, 4.66, 6.55], [-8.07, -4.66, 7.81], [-8.07, -6.99, 9.54], [-8.07, 4.66, 11.36], [-8.07, -4.66, 12.53], [-8.07, -4.66, 15.31], [-8.07, 4.66, 16.49], [0.0, 0.0, 18.28], [-8.07, -4.66, 20.07], [-8.07, 4.66, 21.24], [-8.07, 4.66, 24.02], [-8.07, -4.66, 25.2], [-2.03, 10.45, 26.93], [-8.08, 4.65, 28.44], [-8.02, -5.13, 30.0], [-8.07, -2.33, 6.55], [-2.02, 5.83, 7.81], [-2.02, 3.5, 9.54], [-8.07, -2.33, 11.36], [-2.02, 5.82, 12.53], [-2.02, 5.82, 15.31], [-8.07, -2.33, 16.49], [-2.02, 3.49, 18.28], [-2.02, 5.82, 20.07], [-8.07, -2.33, 21.24], [-8.07, -2.33, 24.02], [-2.02, 5.82, 25.2], [-2.02, 3.49, 27.05], [-8.03, -2.41, 28.99], [-2.02, 5.81, 29.96], [-2.02, 8.15, 6.55], [-2.02, -1.16, 7.81], [-4.03, 6.99, 9.54], [-2.02, 8.15, 11.36], [-2.02, -1.16, 12.53], [-2.02, -1.16, 15.31], [-2.02, 8.15, 16.49], [-4.04, 6.99, 18.28], [-2.02, -1.16, 20.07], [-2.02, 8.15, 21.24], [-2.02, 8.15, 24.02], [-2.02, -1.16, 25.2], [-4.04, 6.99, 27.05], [-1.97, 8.21, 28.98], [-2.19, -1.27, 30.0], [-7.04, -0.6, 44.76], [-5.02, -2.93, 43.61], [-8.04, -3.51, 42.43], [-7.04, -0.6, 41.43], [-5.01, -2.93, 40.29], [-8.04, -3.52, 39.17], [-7.03, -0.6, 38.03], [-5.01, -2.95, 36.83], [-8.0, -3.51, 35.8], [-7.03, -0.52, 34.62], [-5.04, -2.96, 33.46], [-7.97, -2.72, 32.0], [-8.05, 4.64, 44.76], [-6.03, 2.31, 43.61], [-9.05, 1.73, 42.43], [-8.05, 4.64, 41.43], [-6.02, 2.31, 40.29], [-9.05, 1.73, 39.17], [-8.04, 4.64, 38.03], [-6.04, 2.31, 36.83], [-9.07, 1.76, 35.81], [-8.04, 4.63, 34.56], [-6.01, 2.34, 33.46], [-1.75, 8.38, 31.99], [-3.0, 2.89, 44.76], [-0.98, 0.56, 43.61], [-4.01, -0.02, 42.43], [-3.0, 2.89, 41.43], [-0.98, 0.56, 40.29], [-4.01, -0.02, 39.17], [-3.0, 2.89, 38.03], [-0.97, 0.57, 36.83], [-4.01, -0.02, 35.77], [-2.92, 2.85, 34.63], [-0.94, 0.55, 33.46], [-3.99, -0.03, 32.46], [-4.01, 8.14, 44.76], [-1.99, 5.8, 43.61], [-5.02, 5.22, 42.43], [-4.01, 8.13, 41.43], [-1.99, 5.8, 40.29], [-5.01, 5.22, 39.17], [-4.01, 8.13, 38.03], [-1.99, 5.8, 36.92], [-5.03, 5.18, 35.8], [-4.08, 8.09, 34.64], [-1.99, 5.8, 33.79], [-4.42, 4.81, 32.02]], "largest_force_eV_per_A": 0.074}, "notes_on_the_results": {"warnings": ["The slab of CaIn₂P₂ carries a field, by which its levels are put 0.15 eV lower at the interface than in its middle. The values are less sure for that.", "Alone, the slab of CaIn₂P₂ has states deep in its gap, as a face that isn't fully reconstructed does. Its bare levels, the dipole and the work may therefore be far from a real surface's, and so may the line-up where the crystals hardly bond."]}, "run_times": ["structure search with the learned potential PET-MAD and D3 (153 atoms): 141 s on 16 vCPUs (Intel Xeon).", "r²SCAN+rVV10 potentials and edges of a bulk crystal in our DFT code (10 atoms): 14 s on 16 vCPUs (Intel Xeon).", "HSE06 band edges of a bulk crystal in our DFT code (10 atoms): 13 s on 16 vCPUs (Intel Xeon).", "r²SCAN+rVV10 relaxation of a slab in our DFT code, 4 runs (48 to 153 atoms): 47 to 833 s each on 16 vCPUs (AMD EPYC, Intel Xeon).", "r²SCAN+rVV10 single point of a slab in our DFT code (153 atoms): 412 s on 60 vCPUs (Intel Xeon).", "r²SCAN+rVV10 single point of a slab in our DFT code, 3 runs (48 to 105 atoms): 71 to 413 s each on 16 vCPUs (Intel Xeon).", "r²SCAN+rVV10 relaxation of a slab in our DFT code (153 atoms): 11,410 s on 16 vCPUs (Intel Xeon).", "r²SCAN+rVV10 single point of a slab in our DFT code (153 atoms): 1,121 s on 60 vCPUs (Intel Xeon)."]}